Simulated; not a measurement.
{"reaction": "Nb((CH3)3CN)(N(CH3)2)3 + AlH3 → NbH((CH3)3CN)(N(CH3)2)2 + AlH2(N(CH3)2)", "what": "Exchange of ligands in the gas: N(CH3)2 on Nb changes places with H on the Al of AlH3.", "abbreviations": {"(CH3)3CN": "tert-butylimido, bound by N"}, "about": "One reaction of two uncharged molecules in the gas. The first is a precursor for atomic layer or chemical vapour deposition, a fragment of one or the product of its earlier exchanges, and the other a co-reactant, etchant, by-product or radical that it may meet. Such reactions run where doses overlap, and are only analogues of those on a surface. The reaction was listed by rule, so the same pair may react faster in another way, and its molecules may never have been made. Each is taken as a monomer, though some, such as BH3 and many of Al's, dimerise. Formulas show which atoms are joined, and no multiple bonds.", "method": {"program": "PySCF 2.15.1, in Gaussian basis sets with density fitting. Elements beyond Kr have scalar-relativistic core potentials, and lighter ones no relativity.", "search": "The learned potential OrbMol-v2 searched each molecule's shapes, conformers and spins. It sought the path from random guesses with the bonds half made, and by drawing the free molecules together, and followed each saddle down on both sides. Isomers of one complex are taken to interconvert freely.", "structures": "The lowest few forms of each molecule and the lowest path's saddles were relaxed in ωB97X-D3(BJ), in def2-TZVP with def2-SVP on C and H. So were that path's intermediates, and the reactants' complex and the deepest one where the potential binds them by over 34 kJ/mol, in one whole spin. That functional also gave the harmonic vibrations (by finite differences), the dipoles, the Mayer bond orders and the Hirshfeld charges, whose free atoms are spherical, spin-restricted Hartree–Fock ones.", "energies": "Single points on those structures in def2-TZVPD, with no counterpoise correction. ωB97M-V is the main method, and each molecule has the spin that is lowest in it. Open shells are unrestricted, and so is a singlet saddle, pair's complex or molecule with a partly filled d shell, where ωB97X-D3(BJ) finds that lower. Those states were tested for stability only in that functional, from which the others start. The d⁰ molecules of Cr, Ru and Os were tested too, unless a doubt says otherwise, but are taken as open shells only where all four functionals prefer that by 8 kJ/mol or more, since exact exchange favours it. Other singlet molecules are restricted and untested. r²SCAN has no exact exchange, and usually puts barriers too low. Spin–orbit coupling is left out, but for the levels of free O, OH and halogen atoms, which are from separate first-order PBE0 runs in our DFT code.", "thermal_terms": "Ideal gases at 1 bar, of rigid rotors with unscaled harmonic vibrations, each in one conformer. The entropy of modes under about 100 cm⁻¹ is damped by Grimme's formula. All the methods share these terms.", "rates": "Transition-state theory from the free reactants over each saddle, with Eckart's tunnelling. That is in series with their meeting, as hard spheres 5 Å across, and with the products' parting, by detailed balance with such a meeting (or for a single product, with its falling apart at kT/h). They're forward rates, in the limit of high pressure, with any complex in a steady state. An error of 10 kJ/mol changes one eightfold at 300 °C. The shared entropies' error can be tenfold too, and isn't in the spread."}, "known_errors": ["Against measurements on small molecules, ωB97M-V missed three of our five marks. Its reaction enthalpies are off by 7 kJ/mol on average (8%) in 27 cases with no transition metal, which passed, and by 20 (24%) in 14 with one, which missed. Its 16 rates of abstraction are off threefold on average, which passed. Its 12 other rates are off twentyfold, and their changes between like cases by 106%, which missed. The worst are its only two of transition metals: Ti(NMe2)4 with NH3 is ten million times too slow, for no known reason, and Fe(CO)4 with H2, which changes spin, 20,000 times too fast. Its 20 activation energies are off by 7 kJ/mol (42%), which missed. In that order CCSD(T), which lacks that Ti case, is off by 6%, 16%, elevenfold, eightfold and 21%. Four more cases have no calculated rate. Nearly all the rates are of silanes and germanes, and none is of Mo, W, Ru, Rh or Ir, nor of an exchange between centres, a silylation, an addition to an oxo or a transfer of O.", "In 47 random cases with a rate, most of them small, a separate search from other random starts gave one over ten times higher in 1 (2%), by 300,000 times, and over ten times lower in 2.", "DFT refines only the potential's lowest saddle for a stage, unless that fails. "], "molecules": {"Nb((CH3)3CN)(N(CH3)2)3": {"spin": "singlet", "reacting_bonds": ["Nb–N 2.00 Å, order 0.85"], "charges_e": ["Nb +0.78"], "dipole_D": 0.88, "symmetry_number": 3}, "AlH3": {"spin": "singlet", "reacting_bonds": ["Al–H 1.59 Å, order 0.95"], "charges_e": ["Al +0.49"], "dipole_D": 0.0, "symmetry_number": 6}, "NbH((CH3)3CN)(N(CH3)2)2": {"spin": "singlet", "reacting_bonds": ["Nb–H 1.81 Å, order 0.94"], "charges_e": ["Nb +0.69"], "dipole_D": 2.54, "symmetry_number": 1}, "AlH2(N(CH3)2)": {"spin": "singlet", "reacting_bonds": ["Al–N 1.77 Å, order 1.20"], "charges_e": ["Al +0.49"], "dipole_D": 1.06, "symmetry_number": 2}}, "reaction_enthalpy_at_298_K_kJ_mol": {"ωB97M-V": -14.3, "PW6B95-D3(BJ)": -9.6, "PBE0-D3(BJ)": -9.7, "r²SCAN-D4": -11.3, "range": "4.7 kJ/mol, 42% of their mean size", "signs": "agree"}, "of_which_zero_point_kJ_mol": 5.7, "reaction_entropy_at_298_K_J_mol_K": 39.2, "ωB97M-V_reaction_free_energy_at_1_bar_kJ_mol": {"100 °C": -29.5, "200 °C": -34.1, "300 °C": -38.9, "400 °C": -43.8}, "paths": [{"whole_spin": "singlet", "tries": 124, "path": "The lowest found. A lower one may exist.", "stages": [{"no_barrier": "On the potential the free reactants can fall together into an intermediate with both the old and the new bonds with no barrier. ωB97X-D3(BJ) single points at 21 places on that approach, from +9 to -190 kJ/mol over those molecules in their lowest spins, show none over 4 kJ/mol, though one between two of them wouldn't show, and that functional and basis tend to bind more than ωB97M-V does."}, {"saddle_between": "an intermediate with both the old and the new bonds and the products' complex, by descents on the potential, whose saddle is like this one", "imaginary_mode_cm-1": "243i", "enthalpy_over_the_free_reactants_at_298_K_kJ_mol": {"ωB97M-V": -116.0, "PW6B95-D3(BJ)": -123.3, "PBE0-D3(BJ)": -120.9, "r²SCAN-D4": -119.5, "range": "7.3 kJ/mol, 6% of their mean size", "signs": "agree"}, "of_which_zero_point_kJ_mol": 15.8, "entropy_at_298_K_J_mol_K": -178.6, "parting": ["Nb–N 2.26 Å, order 0.40", "Al–H 1.95 Å, order 0.29"], "forming": ["Nb–H 1.84 Å, order 0.68", "Al–N 1.92 Å, order 0.70"], "other_bonds_between_the_two": ["Nb–Al 2.73 Å, order 0.27", "N–Al 2.44 Å, order 0.29"], "charge_on_the_first_reactants_atoms_e": 0.17, "structure_Å": "Nb 0.00 0.00 0.00; C 2.39 1.06 3.17; H 2.92 1.79 3.80; H 1.50 0.71 3.73; H 3.05 0.20 2.99; C 1.96 1.70 1.84; C 3.19 2.19 1.06; H 2.88 2.61 0.09; H 3.90 1.37 0.89; H 3.71 2.98 1.63; C 1.00 2.87 2.10; H 0.68 3.32 1.15; H 1.48 3.64 2.72; H 0.10 2.51 2.63; N 1.24 0.71 1.05; C -2.39 -1.78 0.14; H -2.05 -1.84 -0.91; H -2.32 -2.80 0.57; H -3.46 -1.50 0.12; N -1.60 -0.82 0.88; C -2.00 -0.69 2.26; H -1.91 -1.65 2.81; H -1.36 0.05 2.77; H -3.05 -0.35 2.35; C -0.06 2.57 -1.65; H 0.98 2.55 -1.30; H -0.05 2.49 -2.76; H -0.49 3.56 -1.39; N -0.82 1.50 -1.04; C -2.21 1.52 -1.48; H -2.68 2.49 -1.24; H -2.79 0.73 -0.98; H -2.30 1.37 -2.58; C 0.92 -2.73 1.24; H 1.65 -3.57 1.29; H -0.09 -3.15 1.38; H 1.14 -2.05 2.08; N 1.04 -2.01 -0.02; C 0.79 -2.89 -1.17; H -0.23 -3.32 -1.14; H 0.90 -2.32 -2.11; H 1.51 -3.73 -1.20; Al 2.57 -0.89 -0.21; H 1.21 -0.10 -1.38; H 3.48 -1.00 1.10; H 3.43 -1.01 -1.56"}], "lowest_complexes_found": [{"what": "the products' complex", "enthalpy_over_the_free_reactants_at_298_K_kJ_mol": {"ωB97M-V": -197.3, "PW6B95-D3(BJ)": -188.1, "PBE0-D3(BJ)": -188.2, "r²SCAN-D4": -186.0, "range": "11.3 kJ/mol, 6% of their mean size", "signs": "agree"}, "entropy_at_298_K_J_mol_K": -179.7, "parting": ["Nb–N 2.27 Å, order 0.47", "Al–H 4.16 Å, order 0.00"], "forming": ["Nb–H 1.81 Å, order 0.92", "Al–N 1.92 Å, order 0.67"], "other_bonds_between_the_two": ["N–Al 1.93 Å, order 0.64"], "charge_on_the_first_reactants_atoms_e": 0.22}, {"what": "an intermediate with both the old and the new bonds", "enthalpy_over_the_free_reactants_at_298_K_kJ_mol": {"ωB97M-V": -161.0, "PW6B95-D3(BJ)": -165.9, "PBE0-D3(BJ)": -166.6, "r²SCAN-D4": -166.3, "range": "5.6 kJ/mol, 3% of their mean size", "signs": "agree"}, "entropy_at_298_K_J_mol_K": -166.7, "parting": ["Nb–N 2.23 Å, order 0.46", "Al–H 1.68 Å, order 0.60"], "forming": ["Nb–H 2.05 Å, order 0.36", "Al–N 1.92 Å, order 0.66"], "other_bonds_between_the_two": ["Nb–Al 2.94 Å, order 0.22"], "charge_on_the_first_reactants_atoms_e": 0.19}, {"what": "the reactants' complex", "enthalpy_over_the_free_reactants_at_298_K_kJ_mol": {"ωB97M-V": -153.3, "PW6B95-D3(BJ)": -161.1, "PBE0-D3(BJ)": -161.2, "r²SCAN-D4": -166.2, "range": "12.9 kJ/mol, 8% of their mean size", "signs": "agree"}, "entropy_at_298_K_J_mol_K": -166.2, "parting": ["Nb–N 1.96 Å, order 1.03", "Al–H 1.67 Å, order 0.62"], "forming": ["Nb–H 2.11 Å, order 0.32", "Al–N 3.71 Å, order 0.00"], "other_bonds_between_the_two": ["Nb–Al 2.87 Å, order 0.25", "N–Al 1.90 Å, order 0.73"], "charge_on_the_first_reactants_atoms_e": 0.26}]}], "rates": {"°C": [100, 200, 300, 400], "log10_rate_constant_cm3_per_molecule_and_s": {"ωB97M-V": [-9.4, -9.3, -9.3, -9.2], "PW6B95-D3(BJ)": [-9.4, -9.3, -9.3, -9.2], "PBE0-D3(BJ)": [-9.4, -9.3, -9.3, -9.2], "r²SCAN-D4": [-9.4, -9.3, -9.3, -9.2], "range": [0.0, 0.0, 0.0, 0.0]}, "ωB97M-V_log10_chance_per_collision": [0.0, 0.0, 0.0, 0.0], "ωB97M-V_limited_at_300_°C_by": "the reactants' meeting, so this is only a ceiling, and the need to line up can make the real rate far lower", "ωB97M-V_tunnelling_factor_at_the_highest_saddle": [1.0, 1.0, 1.0, 1.0]}, "doubts": ["Some of these results are doubtful; see the notes after them."], "notes_on_the_results": {"doubts": ["Its highest saddle lies below the free reactants in electronic energy, where transition-state theory overstates the rate.", "At 100 °C and 1 bar a complex's free energy in ωB97M-V is 101 kJ/mol under both the free reactants' and the products'. So once collisions have cooled it the pair can be held there, and the products may come far more slowly than this rate, which counts only free reactants."]}, "run_times": ["search over shapes, conformers and spins, with the learned potential OrbMol-v2, 2 runs (34 to 42 atoms): 148 to 233 s each on 16 vCPUs (AMD EPYC).", "ωB97X-D3(BJ) relaxations and vibrations, and single points in four functionals, in PySCF (42 atoms): 8,097 s on 32 vCPUs (AMD EPYC).", "search over shapes, conformers and spins, with the learned potential OrbMol-v2, 2 runs (4 to 12 atoms): 13 to 33 s each on 4 vCPUs (AMD EPYC, Intel Xeon).", "ωB97X-D3(BJ) relaxations and vibrations, and single points in four functionals, in PySCF, 2 runs (4 to 12 atoms): 15 to 282 s each on 4 vCPUs (AMD EPYC).", "ωB97X-D3(BJ) relaxations and vibrations, and single points in four functionals, in PySCF (34 atoms): 4,966 s on 16 vCPUs (AMD EPYC).", "search for a reaction's path, with the learned potential OrbMol-v2 (46 atoms): 4,300 s on 16 vCPUs (AMD EPYC).", "ωB97X-D3(BJ) single points along a path, in PySCF (46 atoms): 1,464 s on 32 vCPUs (Intel Xeon).", "ωB97X-D3(BJ) saddle search and vibrations, and single points in four functionals, in PySCF (46 atoms): 9,105 s on 32 vCPUs (AMD EPYC).", "ωB97X-D3(BJ) relaxation of a complex, its vibrations, and single points in four functionals, in PySCF, 3 runs (46 atoms): 8,607 to 9,602 s each on 32 vCPUs (AMD EPYC)."]}